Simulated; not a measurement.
{"property": "segregation of a dopant, solute or vacancy to a planar fault", "host": "GaN", "host_structure": "wurtzite", "fault": "extrinsic stacking fault on (0 0 0 1)", "guest": "As on a site of Ga, neutral", "series": ["Guests on sites of Ga at the extrinsic stacking fault on (0 0 0 1) in wurtzite GaN"], "definition": "A segregation energy is that of the cell with the guest at a site, less that with it at the reference, 13.9 Å from the fault's middle. A negative one means that the fault binds the guest. The record is for this charge alone, which needn't be the stable one.", "method": "r²SCAN, with plane waves and PAW, in a fixed periodic cell of 264 sites, in which the faults lie 29 Å apart and the guest 11.0 Å from its images. The learned potential PET-MAD, which knows no charge, relaxed 24 starts, with the guest or its neighbours pushed off each site. r²SCAN relaxed every atom, from each ideal site, and from six pushes of the guest or a neighbour, shaken and without symmetry. The plane waves faded out smoothly about a cutoff of 510 eV, with Gaussian smearing of 0.01 eV, and energies are taken to zero width. The k-mesh was 2×2×1, shifted off Γ. The DFT code's search for lower electronic states ran on each final structure, and included magnetic ones. HSE06 and PBEsol repeated the main sites as single points on r²SCAN's structures, at 480 and 480 eV. The structures were scaled by 1.000 for PBEsol, which brings the pure host to that functional's own volume. There is no spin–orbit coupling, and no vibration or temperature. Neighbours are listed out to 2.37 Å, or to 1.22 times the nearest one's distance if that is more.", "known_errors": "No segregation energy has been checked against a measurement. Wider or longer cells moved ten guests' energies by 0.003 eV (3%) on average, and at most by 0.019. A search with about three times the starts, and harder shakes, changed one of 32 cases drawn at random by over 0.01 eV: an interstitial H, by 0.08. None of those guests had a lone pair.", "doubts": ["Some of these results are doubtful; see the notes after them."], "segregation_energy_on_the_site_nearest_the_fault's_middle_eV": {"r2SCAN": 0.095, "HSE06": 0.145, "PBEsol": 0.01}, "lowest_site_near_the_fault": {"height_ang": 1.62, "segregation_energy_eV": {"r2SCAN": -0.082, "HSE06": -0.107, "PBEsol": -0.062}}, "change_in_the_fault's_energy_for_each_percent_of_those_sites_mJ_per_m2": {"about": "It's an estimate for dilute guests spread at random, with no segregation. One part sums the energies on the 4 atomic planes of Ga nearest the fault, and is uncertain by about 0.4, from the reference alone. The other is from the fault's own stress, as each per cent changes the lattice by +0.093%, taken as alike along all axes.", "r2SCAN": 0.7, "its_parts": {"from_the_lattice": 0.5}}, "relaxation_volume_at_the_reference_from_the_cell's_pressure_r2SCAN_ang3": 6.3, "clean_fault_r2SCAN": {"energy_mJ_per_m2": 78.7, "expansion_along_the_normal_ang": 0.013, "volume_for_each_site_ang3": 11.38}, "perfect_crystal_r2SCAN": {"space_group": "P6_3mc (186)", "unstrained_cell_to_which_the_indices_refer": {"a_ang": 3.184, "b_ang": 3.184, "c_ang": 5.184, "alpha": 90.0, "beta": 90.0, "gamma": 120.0}, "bulk_modulus_at_fixed_shape_and_sites_GPa": 197, "unstrained_gap_eV": 2.37}, "structures_r2SCAN": {"about": "The atoms are those nearest the guest, in Å from it, with z along the fault's normal.", "cell_ang": [[9.551, -5.514, 0.0], [0.0, 11.029, 0.0], [0.0, 0.0, 28.526]], "at_a_height_of_-0.98_ang": ["As 0.000 0.000 0.000", "N 1.613 -0.931 -0.741", "N -1.612 -0.932 -0.743", "N 0.002 1.862 -0.742", "N 0.002 -0.001 2.406", "Ga -3.190 0.009 -0.003", "Ga -1.602 2.758 -0.003", "Ga -1.586 -2.769 -0.003", "Ga 1.605 2.758 -0.003", "Ga 3.192 0.009 -0.003", "Ga 1.588 -2.768 -0.003", "Ga -1.599 0.924 2.681", "Ga 0.002 -1.850 2.681", "Ga 1.603 0.924 2.681", "Ga -1.602 -0.926 -2.686", "Ga 0.001 1.851 -2.685", "Ga 1.604 -0.925 -2.685"], "at_the_reference": ["As 0.000 0.000 0.000", "N -1.554 -0.897 -0.756", "N 1.554 -0.897 -0.755", "N 0.000 1.794 -0.755", "N 0.000 0.000 2.690", "Ga 1.597 2.751 -0.018", "Ga 3.181 0.008 -0.018", "Ga -1.584 -2.759 -0.018", "Ga 1.584 -2.759 -0.018", "Ga -3.181 0.008 -0.018", "Ga -1.597 2.751 -0.018", "Ga -1.620 -0.935 2.680", "Ga 1.620 -0.935 2.680", "Ga 0.000 1.871 2.680", "Ga -1.592 -0.919 -2.705", "Ga 1.592 -0.919 -2.705", "Ga 0.000 1.839 -2.705", "N 0.000 0.000 -3.320"]}, "notes_on_the_results": {"doubts": ["The lowest form found isn't the same at every site, so a lower one may have been missed at some.", "The guest or a neighbour lies off its site at the reference, and some sites have another form or direction, which feels its images differently. In five such cases, the DFT code's r²SCAN energies in a cell with twice the sites differed by 0.01 to 0.04 eV (2 to 28%) at the main site, and by up to 0.09 eV at others."]}, "run_times": ["r²SCAN relaxation of the perfect crystal, in the DFT code (4 atoms): 12 s on 8 vCPUs (AMD EPYC).", "r²SCAN relaxation of a fault, with single points of it and of the perfect crystal, in the DFT code (22 atoms): 70 s on 16 vCPUs (AMD EPYC).", "a search of a guest's sites and forms on the learned potential PET-MAD (264 atoms): 145 s on 16 vCPUs (AMD EPYC).", "r²SCAN runs of the wide cell without a guest, in the DFT code, 2 runs (264 atoms): 90 to 280 s each on 16 vCPUs (AMD EPYC, Intel Xeon).", "r²SCAN relaxation and single point of a guest at one site, in the DFT code, 42 runs (264 atoms): 665 to 2,846 s each on 16 vCPUs (AMD EPYC, Intel Xeon, Intel Xeon 6975P-C, Intel Xeon Platinum 8488C).", "HSE06 single points on r²SCAN's structures, in the DFT code (264 atoms): 111 s on one H100.", "PBEsol search for the perfect crystal's volume, in the DFT code (4 atoms): 4 s on 8 vCPUs (AMD EPYC).", "PBEsol single points on r²SCAN's structures, in the DFT code, 3 runs (264 atoms): 296 to 958 s each on 16 vCPUs (AMD EPYC, Intel Xeon, Intel Xeon 6975P-C)."]}